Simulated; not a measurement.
{"series": "Pd clusters on bare θ-TaN(0001), ending in Ta", "what_changes": "the number of atoms", "about": "These values are gathered from the members' own records, and the series may have further members that aren't given here. A pair of members is compared in the methods that have both. The methods disagree on it if two put it in opposite orders, each by more than any stated margin, and it's otherwise too close to tell if one is within that margin. Signs are counted likewise. A percentage is null where the mean size is within the margin. Agreement between methods doesn't show that they're right.", "quantities": [{"quantity": "binding of the last atom, against a lone adatom, in eV", "methods_and_checks": ["Slab DFT in our DFT code, on the lowest flat and heaped clusters that a search with learned potentials and DFT found. Each semilocal method relaxed those, and any hybrid's or VASP's values are single points. A positive binding is a gain. One that breaks or much stretches a bond of the slab counts as reacted, and is used only where no other was found, or where most clusters react. A cluster is heaped if an atom sits on top of others, or stands over 1.2 Å above one and clearly further from the slab, so an upright one counts. Any other is called flat, and can be tilted, puckered or even three-dimensional. Either may be a saddle. This method missed our own marks against measurements. In r²SCAN+rVV10, dimers' binding on metals had a median error of 47% (0.09 eV; always guessing the measured median gives 34%), too strong in 6 of 14, with the right sign in 10 of 11 changes over 0.1 eV. Lone atoms' binding, nearly all on metals, had a median error of 26% (0.53 eV; always guessing the measured median gives 15%), too strong in 21 of 26, with the right sign in 48 of 62 changes over 0.1 eV. Whether the flat cluster of six is the lower gave the observed wetting in 50 of 59 pairs, and wrongly said 'wets' in 9 and 'does not wet' in 0, while guessing that metals alone are wetted gets 50. No nitride, silica or passivated face was among these. The search can miss a form's lowest cluster, and the slab, its mesh or a sheet's cell can be too small. A search of twice the effort from another seed, on 25 random pairs whose surface mostly stays intact, ended over 0.1 eV lower for 8 of 129 structures and as much higher for 1 (by at most 1.2 eV, or 11% of that one's binding against free atoms). It found 6 forms that the first hadn't, and missed 3. With a denser mesh (and a metal one layer thicker) or a wider sheet, the binding per atom of 12 clusters of four against free atoms moved by at most 0.09 eV (2%). Heaped less flat moved by at most 0.11 eV (10% of its mean size), but for one case whose new search missed the lowest heap, by 2.0 eV."], "members": [{"member": "2 atoms", "note": "Its own record lists doubts.", "PBEsol": 0.0, "RPBE": -0.09}, {"member": "3 atoms", "note": "Its own record lists doubts."}, {"member": "4 atoms", "note": "Its own record lists doubts.", "PBEsol": 0.07, "RPBE": -0.05}, {"member": "5 atoms", "note": "Its own record lists doubts.", "PBEsol": 0.07, "RPBE": -0.05}, {"member": "6 atoms", "note": "Its own record lists doubts.", "RPBE": -0.33}]}, {"quantity": "energy per atom over the bulk metal, in eV", "methods_and_checks": ["Slab DFT in our DFT code, on the lowest flat and heaped clusters that a search with learned potentials and DFT found. Each semilocal method relaxed those, and any hybrid's or VASP's values are single points. A positive binding is a gain. One that breaks or much stretches a bond of the slab counts as reacted, and is used only where no other was found, or where most clusters react. A cluster is heaped if an atom sits on top of others, or stands over 1.2 Å above one and clearly further from the slab, so an upright one counts. Any other is called flat, and can be tilted, puckered or even three-dimensional. Either may be a saddle. This method missed our own marks against measurements. In r²SCAN+rVV10, dimers' binding on metals had a median error of 47% (0.09 eV; always guessing the measured median gives 34%), too strong in 6 of 14, with the right sign in 10 of 11 changes over 0.1 eV. Lone atoms' binding, nearly all on metals, had a median error of 26% (0.53 eV; always guessing the measured median gives 15%), too strong in 21 of 26, with the right sign in 48 of 62 changes over 0.1 eV. Whether the flat cluster of six is the lower gave the observed wetting in 50 of 59 pairs, and wrongly said 'wets' in 9 and 'does not wet' in 0, while guessing that metals alone are wetted gets 50. No nitride, silica or passivated face was among these. The search can miss a form's lowest cluster, and the slab, its mesh or a sheet's cell can be too small. A search of twice the effort from another seed, on 25 random pairs whose surface mostly stays intact, ended over 0.1 eV lower for 8 of 129 structures and as much higher for 1 (by at most 1.2 eV, or 11% of that one's binding against free atoms). It found 6 forms that the first hadn't, and missed 3. With a denser mesh (and a metal one layer thicker) or a wider sheet, the binding per atom of 12 clusters of four against free atoms moved by at most 0.09 eV (2%). Heaped less flat moved by at most 0.11 eV (10% of its mean size), but for one case whose new search missed the lowest heap, by 2.0 eV."], "members": [{"member": "2 atoms", "note": "Its own record lists doubts.", "PBEsol": -0.98, "r²SCAN+rVV10": -0.94, "RPBE": -1.2}, {"member": "3 atoms", "note": "Its own record lists doubts.", "PBEsol": -1.01, "r²SCAN+rVV10": -0.99, "RPBE": -1.21}, {"member": "4 atoms", "note": "Its own record lists doubts.", "PBEsol": -1.02, "r²SCAN+rVV10": -1.01, "RPBE": -1.21}, {"member": "5 atoms", "note": "Its own record lists doubts.", "PBEsol": -1.02, "r²SCAN+rVV10": -1.02, "RPBE": -1.21}, {"member": "6 atoms", "note": "Its own record lists doubts.", "PBEsol": -1.04, "r²SCAN+rVV10": -1.01, "RPBE": -1.16}], "agreement": {"margin": 0.04, "all methods": {"on_each_member's_sign": {"agree": 5, "disagree": 0}, "on_each_pair's_order": {"agree": 0, "disagree": 0, "too_close_to_tell": 10}}, "r²SCAN+rVV10 against PBEsol": {"on_each_member's_sign": {"agree": 5, "disagree": 0}, "on_each_pair's_order": {"agree": 1, "disagree": 0, "too_close_to_tell": 9}, "mean_difference": 0.02, "mean_absolute_difference_as_percent_of_the_mean_size": 2.0, "mean_absolute_difference_in_changes_between_members_as_percent_of_their_mean_size": null}, "RPBE against PBEsol": {"on_each_member's_sign": {"agree": 5, "disagree": 0}, "on_each_pair's_order": {"agree": 0, "disagree": 0, "too_close_to_tell": 10}, "mean_difference": -0.184, "mean_absolute_difference_as_percent_of_the_mean_size": 18.1, "mean_absolute_difference_in_changes_between_members_as_percent_of_their_mean_size": null}}}, {"quantity": "heaped less flat, for the whole cluster (positive if flat is lower), in eV", "methods_and_checks": ["Slab DFT in our DFT code, on the lowest flat and heaped clusters that a search with learned potentials and DFT found. Each semilocal method relaxed those, and any hybrid's or VASP's values are single points. A positive binding is a gain. One that breaks or much stretches a bond of the slab counts as reacted, and is used only where no other was found, or where most clusters react. A cluster is heaped if an atom sits on top of others, or stands over 1.2 Å above one and clearly further from the slab, so an upright one counts. Any other is called flat, and can be tilted, puckered or even three-dimensional. Either may be a saddle. This method missed our own marks against measurements. In r²SCAN+rVV10, dimers' binding on metals had a median error of 47% (0.09 eV; always guessing the measured median gives 34%), too strong in 6 of 14, with the right sign in 10 of 11 changes over 0.1 eV. Lone atoms' binding, nearly all on metals, had a median error of 26% (0.53 eV; always guessing the measured median gives 15%), too strong in 21 of 26, with the right sign in 48 of 62 changes over 0.1 eV. Whether the flat cluster of six is the lower gave the observed wetting in 50 of 59 pairs, and wrongly said 'wets' in 9 and 'does not wet' in 0, while guessing that metals alone are wetted gets 50. No nitride, silica or passivated face was among these. The search can miss a form's lowest cluster, and the slab, its mesh or a sheet's cell can be too small. A search of twice the effort from another seed, on 25 random pairs whose surface mostly stays intact, ended over 0.1 eV lower for 8 of 129 structures and as much higher for 1 (by at most 1.2 eV, or 11% of that one's binding against free atoms). It found 6 forms that the first hadn't, and missed 3. With a denser mesh (and a metal one layer thicker) or a wider sheet, the binding per atom of 12 clusters of four against free atoms moved by at most 0.09 eV (2%). Heaped less flat moved by at most 0.11 eV (10% of its mean size), but for one case whose new search missed the lowest heap, by 2.0 eV."], "members": [{"member": "4 atoms", "note": "Its own record lists doubts.", "PBEsol": 2.67, "r²SCAN+rVV10": 2.84, "RPBE": 2.5}, {"member": "5 atoms", "note": "Its own record lists doubts.", "PBEsol": 2.45, "RPBE": 2.37}, {"member": "6 atoms", "note": "Its own record lists doubts.", "PBEsol": 2.44, "r²SCAN+rVV10": 2.5, "RPBE": 2.14}], "agreement": {"margin": 0.05, "all methods": {"on_each_member's_sign": {"agree": 3, "disagree": 0}, "on_each_pair's_order": {"agree": 2, "disagree": 0, "too_close_to_tell": 1}}, "RPBE against PBEsol": {"on_each_member's_sign": {"agree": 3, "disagree": 0}, "on_each_pair's_order": {"agree": 2, "disagree": 0, "too_close_to_tell": 1}, "mean_difference": -0.183, "mean_absolute_difference_as_percent_of_the_mean_size": 7.3, "mean_absolute_difference_in_changes_between_members_as_percent_of_their_mean_size": 95.7}, "r²SCAN+rVV10 against PBEsol": {"on_each_member's_sign": {"agree": 2, "disagree": 0}, "on_each_pair's_order": {"agree": 1, "disagree": 0}, "mean_difference": 0.115, "mean_absolute_difference_as_percent_of_the_mean_size": 4.5, "mean_absolute_difference_in_changes_between_members_as_percent_of_their_mean_size": 47.8}}}]}